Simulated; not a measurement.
{"formula": "Hf6AuGa", "space_group": "Pm-3", "property": "magnetic ground state among collinear orders", "method": {"name": "r²SCAN", "program": "dft", "known_error": "On metals with no moment on V to Ni or in an f shell in our tests, it told rightly whether a magnet has a net moment or is an antiferromagnet in 4 of 7, gave moments to 7 of 18 that have no magnetic order, and made weak magnets' moments several times too large. Its competing phases and elements may have used any of our builds. Put on one zero, their energies agreed within 0.13 meV per atom in nine of ten, but about one magnetic run in fifty ended in another state."}, "notes": ["The moments are spins alone, and a site's is that within a sphere whose radius is about 0.4 of its atom's shortest bond.", "The values leave out spin–orbit coupling."], "caution": "Some of these results are doubtful; see the notes after them.", "structure": {"cell": {"a": 5.434}, "sites": [["Hf", "6f", 0.2487, 0, 0.5], ["Au", "1a", 0, 0, 0], ["Ga", "1b", 0.5, 0.5, 0.5]], "relaxed_in": "r²SCAN", "starting_structure": "a guess, made by putting other elements into a known structure and scaling its cell"}, "values": {"magnetic_order": "ferromagnetic", "kind_of_order_is_decided_in_this_method": false, "net_moment_μB_per_formula_unit": 0.39, "magnetisation_T": 0.028, "site_moments_μB": {"Hf": 0.03}, "spin_polarisation_at_fermi_level_percent": -11, "list_of_orders": [{"order": "parallel spins", "energy_meV_per_magnetic_atom": -1.4}, {"order": "no moments", "energy_meV_per_magnetic_atom": 0}]}, "ground_state": {"method": "r²SCAN", "program": "dft", "energy_above_hull_meV_per_atom": 82}, "notes_on_the_results": {"notes": ["By their coarse meshes of k-points, the list's energies can be several meV off.", "The polarisation is averaged over about 0.1 eV, and is negative since it favours the minority spin.", "The magnetic order is undecided, since the lowest states are too close to rank with confidence. One of them has no moments, and the values are for another. DFT often gives a metal weak moments that the real one lacks, so this one's may not be real.", "This is the lowest state found from seven collinear starts. The list's distances and energies, per Hf, are from rougher runs with fewer k-points, on the structure relaxed from parallel spins. With the full k-points, and relaxed only where that promised a gain, the best other state lies 0.6 meV per Hf higher.", "Its states at the Fermi level have no value with spin–orbit coupling, since the ground state and the further runs with it and without it don't all have the same net moment, which may or may not be the coupling's doing."]}}